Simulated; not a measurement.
{"formula": "K4PaO5", "space_group": "P-1", "property": "effective masses", "method": {"name": "r²SCAN without spin–orbit coupling or phonons, as the bare bands' conductivity masses, averaged over each edge's carriers at 300 K", "program": "The DFT code and BoltzTraP2 26.3.1"}, "notes": ["A carrier's mass is the harmonic mean over directions.", "The distance to the next band is the least at one k-point, among the states within 0.1 eV of the edge.", "A density-of-states mass is that of one band with both spins which would hold as many carriers.", "The moments are held in their order, which a real crystal may have lost at 300 K. Another order, even of nearly the same energy, can halve or double a heavy mass.", "In reality an actinide's 5f bands are much changed by spin–orbit coupling and by correlation, which are left out, so the figures for any edge that is made of them are only a rough guide.", "Coordinates of k are in the reciprocal axes of the conventional cell.", "The remaining notes are on the crystal's structure and ground state.", "Few compounds of Pa have been made, so a missing competing phase is likelier than usual.", "By the formula's charges, its anions' p bands have holes, which r²SCAN tends to spread too far. A real crystal would probably trap those, on single anions or between two, and so have a wider gap.", "r²SCAN can choose the wrong magnetic order, or give one to a crystal that really has none."], "caution": "Some of these results are doubtful; see the notes after them.", "structure": {"cell": {"a": 6.543, "b": 6.469, "c": 9.821, "alpha": 108.97, "beta": 101.23, "gamma": 102.45}, "sites": [["K", "1a", 0, 0, 0], ["K", "1f", 0.5, 0, 0.5], ["K", "2i", -0.0019, 0.3882, 0.8006], ["K", "2i", 0.0193, 0.7994, 0.5954], ["K", "2i", 0.4997, 0.8001, 0.0955], ["Pa", "2i", 0.4944, 0.4036, 0.3019], ["O", "2i", 0.2853, 0.4057, 0.105], ["O", "2i", 0.2854, 0.0837, 0.2641], ["O", "2i", 0.2942, 0.2768, 0.6571], ["O", "2i", 0.296, 0.7467, 0.8102], ["O", "2i", 0.315, 0.5692, 0.4634]], "relaxed_in": "r²SCAN", "starting_structure": "a guess, made by putting other elements into another crystal's structure, and relaxing or resizing it with learned potentials"}, "values": {"electron_mass_mₑ": 19, "electron_masses_by_direction_mₑ": {"at 19° from the normal to the ac plane": 12, "at 8° from [101]": 20, "at 17° from [1−1−1]": 49}, "electron_density_of_states_mass_mₑ": 9.0, "effective_density_of_conduction_states_at_300_K_per_cm3": 6.8e+20, "conduction_bottom_at": "zone-boundary point k = (0.5, −0.5, 0)", "distance_to_the_next_conduction_band_of_its_spin_eV": 0.01, "distance_to_the_conduction_bottom_of_the_other_spin_eV": 3.63, "hole_mass_mₑ": 22, "hole_masses_by_direction_mₑ": {"at 20° from [011]": 17, "at 12° from the normal to the bc plane": 24, "at 9° from [01−1]": 26}, "hole_density_of_states_mass_mₑ": 7.2, "effective_density_of_valence_states_at_300_K_per_cm3": 4.9e+20, "valence_top_at": "zone-boundary point k = (0, 0.5, 0)", "distance_to_the_next_valence_band_of_its_spin_eV": 0.02, "distance_to_the_valence_top_of_the_other_spin_eV": 0.16}, "ground_state": {"method": "r²SCAN", "program": "dft", "energy_above_hull_meV_per_atom": 52, "magnetic_order": "ferromagnetic", "kind_of_order_is_decided_in_this_method": false}, "notes_on_the_results": {"notes": ["The gap of these bands, 0.19 eV, is well under HSE06's, 1.04, so their edges may be other states than the real ones, or have other shapes.", "The remaining notes are on the crystal's structure and ground state.", "The magnetic order is undecided, since the lowest states are too close to rank with confidence."], "on_the_method": {"known_error": "We have no test on magnets or on bands as narrow as its electrons' and holes', whose masses depend strongly on the functional, and whose real carriers often hop as small polarons."}}, "run_times": {"this_property": ["r²SCAN single point with band energies, 4 runs (20 atoms, 120 k-points, spin-polarised): from 71 s (bands at 82 k-points) to 2.1 min (bands at 320 k-points) on 16 vCPUs (Intel Xeon), summing to 7.0 min.", "BoltzTraP2, band interpolation and Boltzmann transport (20 atoms, 14 bands, 198 irreducible k-points): 6 s on 4 vCPUs (AMD EPYC).", "Together these used 1.9 vCPU-hours."]}}